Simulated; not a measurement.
{"property": "how strain changes a point defect's energies", "host": "diamond", "formula": "C", "defect": "Be on a site of C paired with an interstitial C", "symbol": "Be_C–C_i", "method": "Plane-wave PAW DFT, in a supercell of 256 sites with one k-point away from Γ, Gaussian smearing of 0.01 eV and no symmetry, at 0 K and without vibrations, dispersion or spin–orbit coupling. Each charge starts from its own lowest site, structure and spin, which a search of many sites, rebonded shapes and random moves had found in r²SCAN and HSE06, without strain and with an older build. Other low shapes or spins were tried again here, and any that came lower was taken. HSE06 relaxed the atoms to 0.005 eV/Å without strain, and to 0.01 at each strain of the series. DD-r²SCAN, r²SCAN and HSEsol each moved the atoms again, without strain. Each method has its own lattice and elastic constants, and its cutoff's middle is 390 eV in HSE06, 450 eV in DD-r²SCAN, 450 eV in r²SCAN and 570 eV in HSEsol. DD-r²SCAN is a dielectric-dependent global hybrid on r²SCAN, whose 17.3% of exact exchange is the inverse of r²SCAN's optical permittivity. G₀W₀ gives only the slope of the host's gap, on r²SCAN's orbitals and lattice and among 6×6×6 k-points. Each relaxed cell was searched for lower electronic states. A strained one starts from the unstrained structure and magnetic order, so another form may come lower under strain. Dipoles come from the stress less the perfect supercell's, averaged over the defect's own symmetry. Charged formation energies have Kumagai and Oba's correction, with r²SCAN's static permittivity and its slope in the strain. Their dipoles take the band edge's own slope, in place of the program's estimated offset.", "known_error": "Against measurements, and as a share of their mean size, HSE06 missed the volumes of 12 dopants in Si, Ge, GaAs and diamond by 20% on average, the pressure shifts of 16 levels in Si, Ge, GaAs and InP by 19%, and the traceless dipoles of 6 defects in Si and diamond by 26%, with every clear sign right. Most of those levels' shifts are largely the band's own. No other host was checked, and so no oxide or nitride.", "definitions": "Strain and stress are positive in tension. The conventional cell's a lies along x and its b in the plane of x and y, and tensors are listed as xx, yy, zz, yz, xz and xy. The elastic dipole is minus the formation energy's slope in the strain, with the atoms' chemical potentials fixed. The relaxation volume is that energy's slope in the pressure, where 1 Å³ is 6.24 meV/GPa. It's the crystal's change of volume at a fixed number of sites. An atom's listed neighbours are only its nearest, and may leave out bonds that are over about a tenth longer. A charged defect's values depend on where its electrons go, and have the Fermi level tied to the valence band's top unless they name the conduction band. Where a strain splits either edge, dipoles and slopes take its mean, while the series takes the highest valence state and the lowest conduction one. Under biaxial strain the crystal is a film on the named plane with a free face, and under uniaxial stress a bar along the named direction with free sides, both by linear elasticity. Slopes are for the printed orientation under each equivalent plane or direction. The series takes at each sign the one that lowers the energy most, as if the defect could turn.", "notes": ["At the charge -2: Another spin lay close in the search, so the spin is uncertain.", "By the search it can also take the charge 0 and +2, at which it wasn't strained.", "DD-r²SCAN has no value for the charge -2, since its spin was shared out differently."], "host_crystal": {"space_group": "Fd-3m", "a_b_c_Å": {"HSE06": [3.545, 3.545, 3.545], "DD-r²SCAN": [3.546, 3.546, 3.546], "r²SCAN": [3.56, 3.56, 3.56], "HSEsol": [3.534, 3.534, 3.534]}, "volume_per_atom_Å3": {"HSE06": 5.57, "DD-r²SCAN": 5.57, "r²SCAN": 5.64, "HSEsol": 5.52}, "bulk_modulus_GPa": {"HSE06": 471, "DD-r²SCAN": 471, "r²SCAN": 451, "HSEsol": 481}, "elastic_constants_in_HSE06_GPa": {"C11": 1138, "C12": 137, "C44": 609}, "band_gap_eV": {"HSE06": 5.33, "DD-r²SCAN": 5.62, "r²SCAN": 4.36, "HSEsol": 5.28}, "gap_under_pressure_meV_per_GPa": {"HSE06": 5.3, "DD-r²SCAN": 5.4, "r²SCAN": 5.1, "HSEsol": 5.3, "G₀W₀": 6.2}, "dipole_to_add_per_unit_charge_for_the_conduction_band_in_HSE06_eV": [2.5, 2.5, 2.5, 0.0, 0.0, 0.0]}, "states": [{"charge": -2, "net_spin_μB": 0, "structure_in_HSE06": {"point_group_within_0.04_Å": "1", "in_words": "One Be has 4 C at 1.64 to 1.71 Å and 1 C at 1.92 Å, and lies on a site of C, which in the perfect crystal has 4 neighbours at a mean 1.53 Å. One C has 3 C at 1.30 to 1.42 Å, and lies 0.59 Å from a site of C, which in the perfect crystal has 4 neighbours at a mean 1.53 Å. One C lies between the sites, with 3 C at 1.30 to 1.44 Å. The host's other largest moves are C by 0.30 Å.", "nearest_atoms_Å": ["C 0.03 1.22 0.56", "C 0.00 -0.08 0.52", "Be -0.03 -1.14 -1.08", "C 1.16 -0.37 -0.12", "C -0.97 1.75 -0.27", "C 0.96 1.70 1.51", "C -0.93 -0.50 1.53", "C -0.92 -0.16 -2.03", "C -0.96 -2.14 -0.17", "C 0.98 -2.07 -2.03"]}, "Bader_charges_and_volumes_in_HSE06": "Be +1.60 e and 1.3 Å³; C -0.11 e and 5.5 Å³; C -0.17 e and 5.5 Å³", "elastic_dipole_eV": {"HSE06": [43.4, 65.6, 10.6, -11.8, 2.5, -1.8], "r²SCAN": [42.9, 65.5, 9.6, -11.7, 2.5, -1.9], "HSEsol": [43.6, 65.4, 10.6, -12.0, 2.5, -1.7]}, "relaxation_volume_Å3": {"HSE06": 13.6, "r²SCAN": 14.0, "HSEsol": 13.3}, "relaxation_volume_with_the_Fermi_level_at_the_conduction_band_Å3": {"HSE06": 11.9, "r²SCAN": 12.3, "HSEsol": 11.6}, "slopes_of_the_formation_energy": {"meV_per_%_of_biaxial_strain": {"(0 0 1)": {"HSE06": -1065, "r²SCAN": -1063, "HSEsol": -1064}, "(0 1 0)": {"HSE06": -383, "r²SCAN": -384, "HSEsol": -377}, "(1 0 0)": {"HSE06": -658, "r²SCAN": -659, "HSEsol": -650}}, "meV_per_%_of_strain_under_uniaxial_stress": {"[1 1 0]": {"HSE06": -509, "r²SCAN": -506, "HSEsol": -510}, "[1 -1 0]": {"HSE06": -545, "r²SCAN": -543, "HSEsol": -545}, "[1 0 -1]": {"HSE06": -164, "r²SCAN": -164, "HSEsol": -161}, "[0 1 1]": {"HSE06": -206, "r²SCAN": -207, "HSEsol": -201}, "[1 0 1]": {"HSE06": -215, "r²SCAN": -215, "HSEsol": -212}, "[0 1 -1]": {"HSE06": -445, "r²SCAN": -444, "HSEsol": -443}}}}], "agreement_of_the_methods": "Each of the defect's volumes and slopes has 3 methods. Of the 11 that aren't close to zero, they agree on every sign, and their range is a median 1% of the largest size.", "series_in_HSE06": {"hydrostatic_pressure": {"volume_change_%": [-1.5, 0.0, 1.5], "pressure_GPa": [7.27, 0.0, -6.85], "band_gap_eV": [5.365, 5.327, 5.29], "charge_-2": {"change_in_formation_energy_meV": [604, 0, -596], "mean_distance_from_Be_to_its_4_nearest_C_Å": [1.656, 1.665, 1.674], "mean_distance_from_C_to_its_3_nearest_C_Å": [1.363, 1.368, 1.372]}}, "biaxial_strain_on_(0 0 1)_unless_another_is_named": {"strain_%": [-2.0, -1.0, 0.0, 1.0, 2.0], "stress_GPa": [-26.75, -12.89, 0.0, 11.97, 23.08], "volume_change_per_unit_strain": 1.76, "band_gap_eV": [5.068, 5.2, 5.327, 4.951, 4.59], "rise_of_the_valence_top_beyond_its_mean_slope_meV": [146, 69, 0, 130, 254], "what_spin–orbit_coupling_would_add_to_that_rise_meV": [0, 0, 0, -5, -5], "charge_-2": {"plane": ["(0 1 0)", "(0 1 0)", null, "(0 0 1)", "(0 0 1)"], "change_in_formation_energy_meV": [481, 246, 0, -1317, -2606], "mean_distance_from_Be_to_its_4_nearest_C_Å": [1.641, 1.653, 1.665, 1.676, 1.687], "mean_distance_from_C_to_its_3_nearest_C_Å": [1.355, 1.361, 1.368, 1.373, 1.377]}}, "uniaxial_stress_along_[1 1 0]_unless_another_is_named": {"strain_%": [-1.0, 0.0, 1.0], "stress_GPa": [-12.67, 0.0, 11.93], "volume_change_per_unit_strain": 0.87, "band_gap_eV": [5.246, 5.327, 5.129], "rise_of_the_valence_top_beyond_its_mean_slope_meV": [52, 0, 63], "what_spin–orbit_coupling_would_add_to_that_rise_meV": [-4, 0, -4], "charge_-2": {"direction": ["[1 0 -1]", null, "[1 -1 0]"], "change_in_formation_energy_meV": [59, 0, -670], "mean_distance_from_Be_to_its_4_nearest_C_Å": [1.66, 1.665, 1.67], "mean_distance_from_C_to_its_3_nearest_C_Å": [1.365, 1.368, 1.37]}}}, "run_times": ["r²SCAN relaxation and search for lower states of the perfect supercell, in the DFT code (256 atoms): 114 s on 8 vCPUs (AMD EPYC).", "r²SCAN relaxation, in the DFT code, 2 runs (257 atoms): 60 to 101 s each on 8 vCPUs (AMD EPYC 9755).", "HSE06 relaxation and search for lower states of the perfect supercell, in the DFT code (256 atoms): 571 s on 8 vCPUs (AMD EPYC).", "HSE06 relaxation, in the DFT code, 2 runs (257 atoms): 11 to 15 s each on one H100.", "HSE06 relaxation and search for lower states, in the DFT code (257 atoms): 29 s on one H100.", "HSE06 relaxations and searches for lower states under strain of the perfect supercell, in the DFT code, 3 runs (256 atoms): 35 to 52 s each on one H200.", "HSE06 relaxations and searches for lower states under strain of the perfect supercell, in the DFT code, 2 runs (256 atoms): 32 to 60 s each on one H100.", "HSE06 relaxations and searches for lower states under strain, in the DFT code (257 atoms): 169 s on one H100.", "DD-r²SCAN relaxation and search for lower states of the perfect supercell, in the DFT code (256 atoms): 37 s on one H200.", "DD-r²SCAN relaxation and search for lower states, in the DFT code (257 atoms): 103 s on one H100.", "r²SCAN relaxation and search for lower states, in the DFT code (257 atoms): 294 s on 8 vCPUs (AMD EPYC 9755).", "HSEsol relaxation and search for lower states of the perfect supercell, in the DFT code (256 atoms): 33 s on one H200.", "HSEsol relaxation and search for lower states, in the DFT code (257 atoms): 45 s on one H100."]}